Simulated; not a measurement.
{"property": "segregation of a dopant, solute or vacancy to a planar fault", "host": "InN", "host_structure": "wurtzite", "fault": "I2 stacking fault on (0 0 0 1)", "guest": "Ge on a site of N, at a charge of −1", "series": ["Guests on sites of N at the I2 stacking fault on (0 0 0 1) in wurtzite InN"], "definition": "A segregation energy is that of the cell with the guest at a site, less that with it at the reference, 11.1 Å from the fault's middle. A negative one means that the fault binds the guest. The cell has a uniform background of opposite charge, and no free carriers. The record is for this charge alone, which needn't be the stable one. The fault is polar: in r²SCAN an electron's potential energy steps by −0.19 eV across it, as the height rises towards the cation face. So a negative guest lies 0.190 eV higher anywhere below the fault, until free carriers screen the step. Its energies are shifted to count from the crystal on the other side, with the repeated cell's own field taken out. Every method takes r²SCAN's step, so they agree more than they otherwise would.", "method": "r²SCAN, with plane waves and PAW, in a fixed periodic cell of 192 sites, in which the faults lie 23 Å apart and the guest 12.3 Å from its images. The learned potential PET-MAD, which knows no charge, relaxed 24 starts, with the guest or its neighbours pushed off each site. r²SCAN relaxed every atom, from each ideal site, shaken and without symmetry. The plane waves faded out smoothly about a cutoff of 510 eV, with Gaussian smearing of 0.01 eV, and energies are taken to zero width. The k-mesh was 2×2×1, shifted off Γ. The DFT code's search for lower electronic states ran on each final structure, and included magnetic ones. HSE06 and PBEsol repeated the main sites as single points on r²SCAN's structures, at 480 and 480 eV. The structures were scaled by 0.998 for PBEsol, which brings the pure host to that functional's own volume. There is no spin–orbit coupling, and no vibration or temperature. Neighbours are listed out to 2.64 Å, or to 1.22 times the nearest one's distance if that is more.", "known_errors": "No segregation energy has been checked against a measurement. Wider or longer cells moved ten guests' energies by 0.003 eV (3%) on average, and at most by 0.019. A search with about three times the starts, and harder shakes, changed one of 32 cases drawn at random by over 0.01 eV: an interstitial H, by 0.08. None of those guests had a lone pair.", "segregation_energy_on_the_site_nearest_the_fault's_middle_eV": {"r2SCAN": -0.089, "HSE06": -0.105, "PBEsol": -0.069}, "agreement": "The methods agree on the sign. They span 0.036, or 41% of their mean size.", "sites": [{"height_ang": -0.35, "segregation_energy_eV": {"r2SCAN": -0.089, "HSE06": -0.105, "PBEsol": -0.069}, "r2SCAN": {"without_the_guest": {"stacking": "cubic", "neighbours_ang": "3 In at 2.166, 1 In at 2.174", "bader_charge_e": -1.53}, "neighbours_ang": "3 In at 2.454, 1 In at 2.469", "move_off_the_site_ang": 0.0, "bader_charge_e": -0.75, "gap_on_a_mesh_that_misses_the_band_edges_eV": 0.55}}, {"height_ang": 2.52, "segregation_energy_eV": {"r2SCAN": -0.079, "HSE06": -0.095, "PBEsol": -0.06}, "r2SCAN": {"without_the_guest": {"stacking": "cubic", "neighbours_ang": "3 In at 2.164, 1 In at 2.174", "bader_charge_e": -1.54}, "neighbours_ang": "3 In at 2.453, 1 In at 2.460", "move_off_the_site_ang": 0.02, "bader_charge_e": -0.79, "gap_on_a_mesh_that_misses_the_band_edges_eV": 0.61}}, {"height_ang": -3.22, "segregation_energy_eV": {"r2SCAN": 0.075}, "r2SCAN": {"without_the_guest": {"stacking": "hexagonal", "neighbours_ang": "4 In at 2.165", "bader_charge_e": -1.54}, "neighbours_ang": "3 In at 2.452, 1 In at 2.472", "move_off_the_site_ang": 0.01, "bader_charge_e": -0.77, "gap_on_a_mesh_that_misses_the_band_edges_eV": 0.46}}, {"height_ang": 5.39, "segregation_energy_eV": {"r2SCAN": -0.002}, "r2SCAN": {"without_the_guest": {"stacking": "hexagonal", "neighbours_ang": "3 In at 2.162, 1 In at 2.168", "bader_charge_e": -1.55}, "neighbours_ang": "3 In at 2.451, 1 In at 2.461", "move_off_the_site_ang": 0.01, "bader_charge_e": -0.81, "gap_on_a_mesh_that_misses_the_band_edges_eV": 0.57}}, {"height_ang": -8.95, "segregation_energy_eV": {"r2SCAN": 0.189}, "r2SCAN": {"without_the_guest": {"stacking": "hexagonal", "neighbours_ang": "3 In at 2.163, 1 In at 2.168", "bader_charge_e": -1.55}, "neighbours_ang": "3 In at 2.452, 1 In at 2.465", "move_off_the_site_ang": 0.02, "bader_charge_e": -0.8, "gap_on_a_mesh_that_misses_the_band_edges_eV": 0.44}}, {"height_ang": 11.12, "role": "the reference", "stands_at_eV": 0.0, "r2SCAN": {"without_the_guest": {"stacking": "hexagonal", "neighbours_ang": "3 In at 2.163, 1 In at 2.168", "bader_charge_e": -1.55}, "neighbours_ang": "3 In at 2.452, 1 In at 2.465", "move_off_the_site_ang": 0.02, "bader_charge_e": -0.8, "gap_on_a_mesh_that_misses_the_band_edges_eV": 0.47}}], "clean_fault_r2SCAN": {"energy_mJ_per_m2": 83.4, "expansion_along_the_normal_ang": 0.038, "volume_for_each_site_ang3": 15.62}, "perfect_crystal_r2SCAN": {"space_group": "P6_3mc (186)", "unstrained_cell_to_which_the_indices_refer": {"a_ang": 3.548, "b_ang": 3.548, "c_ang": 5.722, "alpha": 90.0, "beta": 90.0, "gamma": 120.0}, "bulk_modulus_at_fixed_shape_and_sites_GPa": 140, "unstrained_gap_eV": 0.08}, "structures_r2SCAN": {"about": "The atoms are those nearest the guest, in Å from it, with z along the fault's normal.", "cell_ang": [[10.643, -6.145, 0.0], [0.0, 12.289, 0.0], [-1.774, -1.024, 22.926]], "at_a_height_of_-0.35_ang": ["Ge 0.000 0.000 0.000", "In 2.004 1.157 0.811", "In -0.006 -2.316 0.812", "In -2.009 1.153 0.812", "In -0.003 -0.001 -2.469", "N -0.002 2.117 -2.972", "N 1.832 -1.060 -2.972", "N -1.837 -1.061 -2.973", "N 1.817 -3.180 0.011", "N -1.846 3.163 0.011", "N 1.843 3.168 0.011", "N 3.665 0.012 0.011", "N -1.825 -3.184 0.011", "N -3.670 0.012 0.011", "N 1.840 1.063 2.996", "N -0.003 -2.129 2.996", "N -1.846 1.062 2.996"], "at_the_reference": ["Ge 0.000 0.000 0.000", "In -2.000 -1.155 0.819", "In 0.004 2.311 0.820", "In 2.004 -1.152 0.820", "In 0.001 0.001 -2.465", "In 0.001 0.001 3.488", "N -1.831 -1.057 -2.974", "N 1.834 -1.056 -2.973", "N 0.002 2.116 -2.973", "N 1.849 -3.161 0.022", "N -1.813 3.181 0.022", "N -1.847 -3.164 0.021", "N -3.664 -0.018 0.021", "N -1.834 -1.059 2.992", "N 0.002 2.121 2.991", "N 1.818 3.185 0.022", "N 1.838 -1.059 2.991", "N 3.667 -0.018 0.022"]}, "run_times": ["r²SCAN relaxation of the perfect crystal, in the DFT code (4 atoms): 14 s on 8 vCPUs (AMD EPYC).", "r²SCAN relaxation of a fault, with single points of it and of the perfect crystal, in the DFT code, 2 runs (16 to 36 atoms): 78 to 188 s each on 16 vCPUs (AMD EPYC).", "a search of a guest's sites and forms on the learned potential PET-MAD (192 atoms): 169 s on 16 vCPUs (AMD EPYC).", "r²SCAN runs of the wide cell without a guest, in the DFT code, 2 runs (192 atoms): 19 to 160 s each on 16 vCPUs (AMD EPYC).", "r²SCAN relaxation and single point of a guest at one site, in the DFT code, 6 runs (192 atoms): 417 to 938 s each on 16 vCPUs (AMD EPYC, Intel Xeon).", "HSE06 single points on r²SCAN's structures, in the DFT code (192 atoms): 78 s on one H100.", "PBEsol search for the perfect crystal's volume, in the DFT code (4 atoms): 5 s on 8 vCPUs (AMD EPYC).", "PBEsol single points on r²SCAN's structures, in the DFT code, 3 runs (192 atoms): 347 to 403 s each on 16 vCPUs (AMD EPYC 9755)."]}